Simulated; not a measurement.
{"title": "Diffusion of C through Pt, as an interstitial", "series": ["C in elemental metals, between the sites", "Light impurities in Pt, between the sites"], "method": "Plane-wave PAW DFT in VASP 6.6.1, in a neutral periodic cell of the ideal crystal, of fixed size, with no spin–orbit coupling. The supercells have no spin, though PBEsol tested the guest's main structures for a moment. The learned potentials PET-OMat-S 1.0 and PET-MAD-S 1.6 proposed structures and shaped the optimiser's steps, and give none of the values. r²SCAN relaxed them with quicker settings: a coarse 2×2×2 k-mesh, a smearing of 0.2 eV, a cutoff of 400 eV, and softer PAW datasets, some with fewer semicore shells. Those also gave the guest's force constants, by central differences with the host held still. Its final energies are single points at 500 eV, with the recommended or harder datasets, on a 5×5×5 mesh in the coarse mesh's density (Harris's energy), extrapolated from a smearing of 0.1 eV to none. For those each structure was given any symmetry that it had within 0.1 Å, and stretched to those datasets' lattice, which was relaxed at 800 eV. r²SCAN+rVV10, PBEsol and RPBE gave single points at those structures on the coarse mesh, stretched to each one's own lattice (for r²SCAN+rVV10 only to first order, by the pressure), and take r²SCAN's correction for the mesh and its force constants. Each relaxed its own gases and elements.", "search": "Between them the potentials found 5 forms and tried 41 paths. r²SCAN's runs on those that could matter numbered 3 for single points, 1 for relaxations and 1 for searches for saddles. Each new saddle that converged was followed down to its ends. Twenty random cases were searched again, harder and from another seed but with the same potentials. They gave no path that was over 0.02 eV (1%) lower. The guest may push out a host atom that stays near, but the crystal has no other defect. In a real film, grain boundaries are often much faster than the lattice.", "definitions": "A migration barrier is the highest saddle of the lowest path found on which the guest can travel without end in those directions, over its lowest form. Directions are on the conventional cell's three axes. The diffusivity is a lone interstitial's, from harmonic transition-state theory for each hop found, summed over the crystal's network of them. It counts only the guest's own vibrations, and leaves out the host's, tunnelling, recrossing, expansion, melting and changes of phase. The theory fails where a barrier is under a few kT, and an error of 0.1 eV is 0.75 decades at 400 °C. The activation energy and D₀ are those of the tangent to ln D against 1/kT. The permeability is the interstitials' steady flux times a film's thickness, with 1 bar of each named gas on one side and no guest on the other. It assumes a dilute solution, surfaces in equilibrium with the gases, and that no compound of the guest forms, so under a reactive gas it's only a coefficient, to be scaled down to the guest's real activity. A relaxation volume is the defect's swelling of the crystal at a fixed shape: the rise in the cell's pressure times its volume, over the bulk modulus for an even scaling of the perfect crystal. A free crystal's can differ much where the crystal is anisotropic or its atoms shift under pressure, and a small one even in sign. The strain energy is roughly what the even swelling would release, and hasn't been taken off.", "known_errors": "The main method was set against measurements of B, C, N or O in metals, few of which are the metals of chips: 17 activation energies were off by 11% on average (0.16 eV, at worst 0.59, and 8 too high), and their changes between hosts by 43%, with the right sign in 26 of the 27 large ones; 14 diffusivities were off by 1.3 decades on average (at worst 2.8, and 2 too high). That missed our marks for the diffusivities. Any other quantity here is unchecked. In tests, a still finer mesh moved barriers by up to 0.04 eV (3%) in eight cases, harder datasets at 600 eV by up to 0.01 eV (1%) in six, and a self-consistent density by as much in five. The fine mesh's own correction can be 0.2 eV (about 10%), so the path that the coarse one chose may not be quite the lowest. The cell's size wasn't tested. Relaxation volumes come from the coarse mesh, and were up to 12% off for five interstitials, and probably about 20% for copper's vacancy, though one doubtful test gave 50%. A hop that seemed to lie well under the highest had only one single point, which can miss its top.", "doubts": ["In tests with spin in another program, r²SCAN gave this crystal moments, alone or around a vacancy, which are probably an error of that functional. These runs leave them out."], "host": {"name": "Pt", "structure": "face-centred cubic", "space_group": "Fm-3m (225)", "r²SCAN lattice constants, Å": [3.944, 3.944, 3.944], "r²SCAN bulk modulus, under a uniform stretch with no relaxation, GPa": 271, "supercell": "108 sites, about 12 Å or more from their images"}, "traps": "In r²SCAN, a vacancy binds this guest by 0.15 eV. Such traps lower the effective diffusivity, but not the steady permeation by interstitials.", "values": {"migration barrier in all three dimensions, eV": {"static": {"r²SCAN": 1.16, "r²SCAN+rVV10": 1.16, "PBEsol": 1.08, "RPBE": 1.03}, "with zero-point energies": {"r²SCAN": 1.12, "r²SCAN+rVV10": 1.12, "PBEsol": 1.05, "RPBE": 1.0}}, "agreement": "r²SCAN, r²SCAN+rVV10, PBEsol and RPBE put the lowest static barrier from 1.03 to 1.16 eV, a spread of 11% of r²SCAN's value.", "diffusivity": {"log₁₀ D, with D in m²/s": {"100 °C": {"r²SCAN": -21.7, "r²SCAN+rVV10": -21.7, "PBEsol": -20.7, "RPBE": -20.1}, "400 °C": {"r²SCAN": -14.8, "r²SCAN+rVV10": -14.8, "PBEsol": -14.2, "RPBE": -13.9}, "800 °C": {"r²SCAN": -11.6, "r²SCAN+rVV10": -11.6, "PBEsol": -11.2, "RPBE": -11.0}}, "activation energy at 400 °C, eV": {"r²SCAN": 1.15, "r²SCAN+rVV10": 1.15, "PBEsol": 1.07, "RPBE": 1.03}, "log₁₀ D₀ at 400 °C, with D₀ in m²/s": {"r²SCAN": -6.2, "r²SCAN+rVV10": -6.2, "PBEsol": -6.2, "RPBE": -6.2}}, "log₁₀ of the permeability, in atoms m⁻¹ s⁻¹": {"under CH₄ and H₂": {"100 °C": {"r²SCAN": -22.2, "r²SCAN+rVV10": -21.8, "PBEsol": -24.7, "RPBE": -20.8}, "400 °C": {"r²SCAN": 0.1, "r²SCAN+rVV10": 0.4, "PBEsol": -1.2, "RPBE": 0.9}, "800 °C": {"r²SCAN": 10.7, "r²SCAN+rVV10": 10.9, "PBEsol": 9.9, "RPBE": 11.2}}}}, "the lowest form, in r²SCAN": {"form": "The guest lies 1.71 Å from the nearest site, which is one of Pt.", "guest's nearest atoms' distances, Å": {"Pt": [1.91, 1.91, 1.91, 1.91]}, "guest's Bader charge, e": -0.21, "guest's Bader volume, Å³": 6.5, "quanta of the guest's vibrations, meV": [85, 85, 85], "relaxation volume, Å³": 12.1, "strain energy of the fixed cell, eV": 0.07, "atoms around the guest (x y z from it, Å)": "Pt -1.10 -1.10 1.10; Pt 1.10 -1.10 -1.10; Pt -1.10 1.10 -1.10; Pt 1.10 1.10 1.10; Pt -0.99 -2.97 -0.99; Pt 0.99 -2.97 0.99; Pt -2.97 -0.99 -0.99; Pt -0.99 -0.99 -2.97; Pt 0.99 -0.99 2.97; Pt 2.97 -0.99 0.99; Pt -2.97 0.99 0.99; Pt -0.99 0.99 2.97; Pt 0.99 0.99 -2.97; Pt 2.97 0.99 -0.99; Pt -0.99 2.97 0.99; Pt 0.99 2.97 -0.99"}, "the highest saddle for travel in all three dimensions, in r²SCAN": {"on a hop in which": "the guest moves 1.71 Å", "form": "The guest lies 1.59 Å from the nearest site, which is one of Pt.", "guest's nearest atoms' distances, Å": {"Pt": [1.87, 1.87, 1.89, 2.41]}, "guest's Bader charge, e": -0.23, "guest's Bader volume, Å³": 6.6, "quanta of the guest's vibrations across the path, meV": [89, 99], "relaxation volume, Å³": 12.3, "strain energy of the fixed cell, eV": 0.08, "atoms around the guest (x y z from it, Å)": "Pt -0.63 0.48 1.70; Pt 1.70 0.48 -0.63; Pt -0.62 -1.68 -0.62; Pt -0.51 2.30 -0.51; Pt 1.45 -1.56 1.45; Pt -2.55 0.38 -0.52; Pt -0.52 0.38 -2.55; Pt 1.48 2.37 1.48; Pt -2.51 -1.59 1.47; Pt 1.47 -1.59 -2.51"}, "path": {"about": "These hops can be repeated without end, with any steps between forms that differ by under 0.35 Å, which are taken to have no barrier and aren't listed. Energies here are r²SCAN's with the quicker settings, which can be 0.1 eV or more off, over form A, which is the lowest. A form with no energy wasn't fully relaxed in DFT, and its shape may be a learned potential's.", "forms": {"A": {"energy, eV": 0.0, "form": "The guest lies 1.71 Å from the nearest site, which is one of Pt.", "guest's nearest atoms' distances, Å": {"Pt": [1.91, 1.91, 1.91, 1.91]}}, "B": {"energy, eV": null, "form": "The guest lies 1.97 Å from the nearest site, which is one of Pt.", "guest's nearest atoms' distances, Å": {"Pt": [2.06, 2.06, 2.06, 2.06, 2.06, 2.06]}}}, "hops": [{"from": "A", "to": "B", "in which": "the guest moves 1.71 Å", "top, eV": 1.15}, {"from": "B", "to": "A", "in which": "the guest moves 1.71 Å", "top, eV": 1.15}]}, "run_times": ["a perfect crystal, relaxed in r²SCAN in VASP, 4 runs (1 to 2 atoms): 50 to 105 s each on 32 vCPUs (AMD EPYC).", "a perfect crystal, relaxed in PBEsol in VASP, 3 runs (1 to 2 atoms): 38 to 56 s each on 32 vCPUs (AMD EPYC).", "a perfect crystal, relaxed in RPBE in VASP, 3 runs (1 to 2 atoms): 35 to 72 s each on 32 vCPUs (AMD EPYC, Intel Xeon).", "a perfect crystal, relaxed in r²SCAN+rVV10 in VASP, 3 runs (1 to 2 atoms): 68 to 87 s each on 32 vCPUs (AMD EPYC).", "a reference gas, relaxed in r²SCAN in VASP, with its vibrations, 2 runs (2 to 5 atoms): 197 to 443 s each on 16 vCPUs (AMD EPYC).", "a reference gas, relaxed in PBEsol in VASP, with its vibrations, 2 runs (2 to 5 atoms): 195 to 223 s each on 16 vCPUs (AMD EPYC).", "a reference gas, relaxed in RPBE in VASP, with its vibrations, 2 runs (2 to 5 atoms): 90 to 269 s each on 16 vCPUs (AMD EPYC, Intel Xeon).", "a reference gas, relaxed in r²SCAN+rVV10 in VASP, with its vibrations, 2 runs (2 to 5 atoms): 550 to 2,214 s each on 16 vCPUs (AMD EPYC).", "single points in r²SCAN and r²SCAN+rVV10 in VASP, with Bader charges by critic2, and r²SCAN's levels on the fine mesh, 3 runs (108 to 109 atoms): 2,286 to 6,133 s each on 32 vCPUs (AMD EPYC, Intel Xeon).", "a PBEsol single point in VASP, on the coarse mesh, 3 runs (108 to 109 atoms): 715 to 823 s each on 16 vCPUs (AMD EPYC).", "a RPBE single point in VASP, on the coarse mesh, 3 runs (108 to 109 atoms): 846 to 1,226 s each on 16 vCPUs (AMD EPYC).", "a search for forms and paths with the learned potential PET-OMat-S 1.0, which only proposes structures (109 atoms): 316 s on 8 vCPUs (AMD EPYC).", "a search for forms and paths with the learned potential PET-MAD-S 1.6, which only proposes structures (109 atoms): 883 s on 8 vCPUs (AMD EPYC).", "the choice of the next runs, with any further paths from the learned potential PET-OMat-S 1.0, 3 runs: 2 s each on 4 vCPUs (AMD EPYC, Intel Xeon).", "a r²SCAN single point in VASP, to screen a proposed structure, 3 runs (109 atoms): 826 to 3,134 s each on 16 vCPUs (AMD EPYC, Intel Xeon).", "a r²SCAN relaxation in VASP, with the guest's force constants (109 atoms): 2,449 s on 32 vCPUs (AMD EPYC).", "a r²SCAN search for a saddle in VASP, with the guest's force constants and a descent to its ends (109 atoms): 4,276 s on 32 vCPUs (Intel Xeon).", "PBEsol single points in VASP, with and without spin, 2 runs (109 atoms): 1,559 to 2,447 s each on 16 vCPUs (AMD EPYC)."]}